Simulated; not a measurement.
{"what": "One H atom of 5 eV hits a monolayer of WSe₂, along the normal, as an ion from a plasma would", "aimed_at": "a point 0.1 Å from the highest W atom", "series": "Other records change one of the energy, the projectile, the angle, the aim and the surface.", "method": "Born–Oppenheimer dynamics on r²SCAN forces from plane-wave PAW DFT in VASP, at a cutoff of 400 eV, with the PAW files Se_GW, W_sv_GW and H_GW, the Γ point, Gaussian smearing of 0.08 eV and no dipole correction. Our script moved the atoms by velocity Verlet, with a varying time step. The slab was relaxed in r²SCAN, to forces of 0.03 eV/Å, and starts at rest, with no thermal or zero-point motion. The H arrives as a neutral atom with 5 eV far from the surface, and stands for an ion that has been neutralised on its way in. It starts spin-polarised, and the total spin is free to change. Atoms over 6.8 Å to the side of the first contact have a weak friction, which takes up what would have spread sideways, unless the projectile has touched them or they're off their sites. Spin-polarised states are tried as atoms come loose. They're also tried every 70 steps while a bond is broken. If a trial's state is lower, and the atom or group that gains the moment is loose, that gets the difference back as motion, having been pulled back by too high a state. Otherwise the difference is lost. Whatever comes clear of the slab is taken out of the cell, and its energy is corrected for the rest of its way by calculating it and the slab apart. The run ends 60 fs after the last atom had 1 eV or was on its way out, or at a limit of time or steps. It goes on for up to 510 fs after the hardest collision while a halogen, or a projectile heavier than He, is driven in and most of the energy is potential, since it may then rebound. If a bond has changed, or the slab has gained or lost an atom, it's then relaxed with its back held, which is a sudden quench.", "surface": "The sheet has the bulk crystal's lattice, and hangs free. For this impact it was repeated sideways, to 1.94 times the area. The cell is W₃₁Se₆₂, over 292 Å², and 3.3 Å thick.", "known_errors": "This is one trajectory, and no yield or mean. The first collision changes smoothly with the aim and the energy, but what leaves and what damage stays can change wholly with a shift of a few tenths of an Å, as a real surface's vibrations would bring. The surface is undamaged, where one under a plasma is soon disordered. The electrons stay in their ground state, so an ion's neutralisation energy and any heating of the electrons are left out. Along the part of its path that lies no more than 1 Å outside the slab, Lindhard and Scharff's formula puts the projectile's loss to them at 0.4 eV (8% of its energy), which is only a rough guide for so slow an atom, and ignores the slab's gap, which should lessen it. The usual cells' sizes and frictions were tested with the learned potential NEP89 and a ZBL repulsion, on 780 impacts of Ar at 25 to 75 eV on 13 surfaces, against cells of about 800 to 1,500 atoms, which for the amorphous ones were wider but no deeper. The projectile's fate was the same in 97%, and the energy that it kept differed by a mean 0.4% of the impact's. Where either cell lost an atom off its top, both lost as many in about 70%. The counts of broken bonds differed by 28% of their mean. The sheet has no substrate, which would stiffen it, and could catch or send back what passes through. This sort of impact hasn't been checked against measurements.", "doubts": ["Some of these results are doubtful; see the notes after them."], "depths": "Depths count down from the host's top, which is the highest atom of its own elements in the slab at rest, outside any loose molecule, and are negative above that. Bonds are judged by distance.", "first_atoms_near_the_line_of_flight_in_r²SCAN": [{"atom": "Se", "depth_Å": 0.0, "off_the_line_by_Å": 1.84, "bonded_to": "3 W", "its_shortest_bond_Å": 2.53, "Bader_charge_e": -0.57}, {"atom": "Se", "depth_Å": 0.0, "off_the_line_by_Å": 1.87, "bonded_to": "3 W", "its_shortest_bond_Å": 2.53, "Bader_charge_e": -0.57}, {"atom": "W", "depth_Å": 1.67, "off_the_line_by_Å": 0.1, "bonded_to": "6 Se", "its_shortest_bond_Å": 2.53, "Bader_charge_e": 1.13}, {"atom": "Se", "depth_Å": 3.33, "off_the_line_by_Å": 1.84, "bonded_to": "3 W", "its_shortest_bond_Å": 2.53, "Bader_charge_e": -0.57}], "outcome_in_r²SCAN": "The H is reflected, and keeps 4.82 eV (96.3% of its energy). Nothing else leaves within 88 fs. No bond is left broken or new.", "the_trajectory_in_r²SCAN": {"fs": 88, "steps": 96, "the_projectile's_greatest_depth_Å": 0.52, "its_closest_approaches_Å": {"Se": 1.77, "W": 1.15}, "what_came_clear": [{"what": "H", "through": "the top", "clear_after_fs": 24, "kinetic_energy_far_away_eV": 4.82, "degrees_from_the_normal": 10, "turned_by_degrees": 170, "cost_of_the_rest_of_its_way_when_taken_out_eV": 0.04}], "greatest_kinetic_energy_of_one_of_the_slab's_atoms_eV": {"Se": {"in_the_trajectory": 0.03, "from_a_head-on_collision_of_two_free_atoms": 0.25}, "W": {"in_the_trajectory": 0.12, "from_a_head-on_collision_of_two_free_atoms": 0.11}}, "where_the_energy_is_at_the_end_eV": {"the_motion_of_all_that_left": 4.82, "the_motion_of_all_that_stayed": 0.09, "potential_energy": 0.06, "taken_up_by_friction": 0.0, "lost_in_changes_of_electronic_state": 0.0, "lost_by_the_total's_error": 0.03}, "some_steps": {"columns": ["fs", "the projectile's depth, Å", "its kinetic energy, eV", "its nearest atom, Å", "the slab's kinetic energy, eV", "the potential energy, eV"], "rows": [[0.3, -2.56, 5.07, "Se 3.15", 0.0, -0.07], [2.3, -1.93, 5.08, "Se 2.67", 0.0, -0.08], [4.3, -1.3, 4.92, "Se 2.25", 0.0, 0.07], [6.4, -0.67, 4.45, "Se 1.96", 0.0, 0.53], [8.6, -0.04, 4.47, "W 1.71", 0.0, 0.51], [11.4, 0.52, 0.06, "W 1.15", 0.04, 4.94], [12.1, 0.45, 1.66, "W 1.23", 0.08, 3.25], [14.5, -0.19, 4.28, "Se 1.77", 0.13, 0.58], [16.7, -0.82, 4.52, "Se 1.90", 0.14, 0.33], [18.8, -1.44, 4.85, "Se 2.21", 0.14, -0.01], [20.9, -2.06, 4.91, "Se 2.63", 0.13, -0.06], [23.0, -2.68, 4.88, "Se 3.12", 0.12, -0.03], [63.8, null, null, null, 0.08, 0.07]]}}, "the_hardest_collision": {"about": "The step with the greatest force on the projectile, before anything had left. Its potential energy counts from the slab at rest and the projectile far away, and is a single point in each method on r²SCAN's structures.", "fs": 11.4, "depth_Å": 0.52, "nearest_atom": "W", "distance_Å": 1.15, "r²SCAN_force_eV_per_Å": 25.1, "the_projectile's_kinetic_energy_eV": 0.06, "potential_energy_eV": {"r²SCAN": 4.94, "r²SCAN+rVV10": 4.91, "PBEsol": 4.76, "RPBE": 5.24, "HSE06": 5.0}, "the_methods'_spread": "0.48 eV, which is 10% of the impact's energy", "potential_energy_in_tests_eV": {"r²SCAN with more k-points": 4.92}}, "starting_structure": {"about": "36 atoms at and beneath the first contact, relaxed in r²SCAN. All places are in Cartesian Å, with x and y from the aim, and z from the host's top. The line of flight crosses x = y = 0 at z = -1.67.", "cell": [[11.55, -14.289, 0.0], [6.6, 17.147, 0.0], [0.0, 0.0, 17.3]], "r²SCAN_gap_on_these_k-points_eV": 2.23, "atoms": ["Se 1.56 -0.99 0.00", "Se -0.09 1.87 0.00", "Se -1.74 -0.99 0.00", "Se 3.21 1.87 0.00", "Se -0.09 -3.84 0.00", "Se -3.39 1.87 0.00", "Se 4.86 -0.99 0.00", "Se 1.56 4.73 0.00", "Se 3.21 -3.84 0.00", "Se -1.74 4.73 0.00", "Se -3.39 -3.84 0.00", "Se -5.04 -0.99 0.00", "W -0.09 -0.03 -1.67", "W 3.21 -0.03 -1.67", "W 1.56 2.82 -1.67", "W 1.56 -2.89 -1.67", "W -1.74 2.82 -1.67", "W -1.74 -2.89 -1.67", "W -3.39 -0.03 -1.67", "W 4.86 2.82 -1.67", "W 4.86 -2.89 -1.67", "W -0.09 5.68 -1.67", "W -0.09 -5.75 -1.67", "W -5.04 2.82 -1.67", "Se 1.56 -0.99 -3.33", "Se -0.09 1.87 -3.33", "Se -1.74 -0.99 -3.33", "Se 3.21 1.87 -3.33", "Se -0.09 -3.84 -3.33", "Se -3.39 1.87 -3.33", "Se 4.86 -0.99 -3.33", "Se 1.56 4.73 -3.33", "Se 3.21 -3.84 -3.33", "Se -1.74 4.73 -3.33", "Se -3.39 -3.84 -3.33", "Se -5.04 -0.99 -3.33"]}, "notes_on_the_results": {"doubts": ["The total energy's final error, of 0.03 eV (under 1% of the impact's energy), is over a tenth of the little that the projectile lost."]}, "run_times": ["r²SCAN relaxation in VASP (93 atoms): 1,131 s on 32 vCPUs (AMD EPYC).", "single points of a free atom or molecule in VASP, in several spin states (r²SCAN) (1 atoms): 30 s on 16 vCPUs (AMD EPYC).", "a leg of a r²SCAN trajectory in VASP, 3 runs (94 atoms): 849 to 7,295 s each on 32 vCPUs (AMD EPYC).", "single points in VASP (r²SCAN, r²SCAN+rVV10, PBEsol, RPBE), 2 runs (93 to 94 atoms): 369 to 979 s each on 32 vCPUs (AMD EPYC, Intel Xeon).", "single points of a free atom or molecule in VASP, in several spin states (r²SCAN, r²SCAN+rVV10, PBEsol, RPBE) (1 atoms): 65 s on 16 vCPUs (AMD EPYC).", "r²SCAN single point in VASP, with Bader's charges by critic2 (93 atoms): 375 s on 32 vCPUs (Intel Xeon).", "single points in VASP (r²SCAN, HSE06), 2 runs (93 to 94 atoms): 2,842 to 6,765 s each on 32 vCPUs (AMD EPYC).", "single points of a free atom or molecule in VASP, in several spin states (r²SCAN, HSE06) (1 atoms): 119 s on 16 vCPUs (AMD EPYC).", "single point in VASP (r²SCAN), 2 runs (93 to 94 atoms): 1,104 to 2,033 s each on 32 vCPUs (AMD EPYC)."]}